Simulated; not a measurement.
{"material": "P-4m2 Ga₂AsP(100) [zincblende (110)] on Fm-3m CaF₂(110)", "family": "junctions of semiconductors and insulators", "design": {"substrate": "CaF2", "film": "Ga2AsP", "fit": 1}, "method": "One abrupt interface between two stoichiometric slabs in vacuum, at 0 K, with the film strained to the substrate. Indices are on the axes of each space group's standard setting. Each crystal was relaxed beforehand in r²SCAN+rVV10 in VASP. The learned potential PET-MAD ranked its faces and endings, and with D3 chose the arrangement, and but for magnetic metals and some other magnets set the film's thinning and inner displacements and each slab's far face, which DFT holds as they are. r²SCAN+rVV10 in our DFT code (PAW, 480 eV, dipole correction) relaxed up to 6 Å on each side of the interface, and the same atoms of each slab alone, for up to three pairs of endings. The values are those of the pair with the highest work of separation less the cost of its two cuts, which is the potential's less what the bare slabs gain in DFT. Band edges are those of the unstrained bulk crystals in HSE06, plus any spin–orbit shift from r²SCAN in VASP, lined up by the atoms' potentials in each slab's middle, and followed to the interface along any field there.", "check_against_measurements": {"summary": "The valence offsets were compared with published measurements on 103 pairs, whatever face was measured, and the conduction offsets on 40, many of them derived from measured gaps. They were 0.91 and 0.93 eV off (root mean square). Half of the valence offsets were within 0.38 eV, but 19 missed by over 1 eV, and the worst by 3.9 eV. Sorted afterwards, those with a face that is said to be made neutral by a partly filled plane, or with a warning of a field, did no better than predicting no change, and those with a gap of over 6 eV were about 1.2 eV off. The work and the dipole are unchecked. About a fifth of the library was added after this comparison: most of its magnets, ordered alloys and semimetals, every crystal of over 24 atoms, and those with Pr, Nd or a noble gas.", "properties": {"valence offset": {"bar": "missed, with a mean error in a change of 0.92 eV, against a bar of 0.35 and 1.76 for predicting no change", "least_change_taken_as_resolved": "0.95 eV"}, "conduction offset": {"bar": "missed, with a mean error in a change of 0.70 eV, against a bar of 0.35 and 1.42 for predicting no change", "least_change_taken_as_resolved": "0.95 eV"}}}, "known_limit": "Our DFT code often warns that a k-mesh, which is shifted off Γ, lacks the crystal's symmetry. For 107 bulk crystals with that warning, the HSE06 gaps were within 0.1 eV of VASP's. Its effect on the slabs is untested.", "warnings": ["Under this face, Ga₂AsP's ordered cell has planes with unlike shares of As and P, where a random alloy's are alike. So its bare levels and the values belong to this ordering and ending, and needn't be the alloy's.", "Ga₂AsP is a small ordered cell, which stands for a crystal whose mixed atoms are usually disordered. Its gap and band edges may differ from a random one's by a few tenths of an eV.", "Nothing tests how far the two crystals would react in time, or whether this interface could be grown. Other faces, endings or oxygen contents can give very different values."], "substrate": {"formula": "CaF2", "space_group": "Fm-3m", "lattice_lengths_A": [5.427, 5.427, 5.427], "face": "(110)", "cells_in_the_ending": 1, "outer_planes_before_relaxing": "CaF₂, CaF₂ at 1.9 Å", "on_the_relaxed_bare_face": "each element's outermost atom lies at a depth of 0.0 Å for F and 0.2 Å for Ca", "hse06_gap_eV": 9.49, "r2scan_rvv10_gap_without_spin_orbit_coupling_eV": 7.94, "spin_orbit_coupling_included": false, "bare_ionisation_energy_eV": 8.78, "bare_electron_affinity_eV": -0.72}, "film": {"formula": "Ga2AsP", "space_group": "P-4m2", "lattice_lengths_A": [3.912, 3.912, 5.561], "face": "(100)", "cells_in_the_ending": 1, "outer_planes_before_relaxing": "GaP, GaAs at 2.0 Å", "on_the_relaxed_bare_face": "each element's outermost atom lies at a depth of 0.0 Å for P, 0.6 Å for Ga and 2.2 Å for As", "note": "The lattice lengths are the unstrained crystal's, and the bare levels the strained film's.", "hse06_gap_eV": 1.76, "r2scan_rvv10_gap_without_spin_orbit_coupling_eV": 1.45, "spin_orbit_coupling_included": true, "bare_ionisation_energy_eV": 5.34, "bare_electron_affinity_eV": 3.58}, "fit": "1 cell of Ga₂AsP(100) on 1 of CaF₂(110), with [010] along [1-10], in 20.8 Å² and 54 atoms; the film is strained by −1.9% and −2.4% in the plane and +1.4% along its normal", "values": {"valence_offset_eV": 5.98, "conduction_offset_eV": -1.75, "work_of_separation_J_per_m2": 0.83, "shortest_distance_across_A": 2.04, "interface_dipole_eV": 2.55, "alignment": "straddling (type I), with the lower conduction edge in Ga₂AsP and the higher valence edge in Ga₂AsP"}, "standard_errors": {}, "definitions": {"valence_offset_eV": "The film's valence edge less the substrate's.", "conduction_offset_eV": "The film's conduction edge less the substrate's.", "work_of_separation_J_per_m2": "The energy to part the interface into two relaxed slabs, with the film still strained.", "shortest_distance_across_A": "The shortest distance between an atom of the substrate and one of the film.", "interface_dipole_eV": "How far joining raises the film's levels against the substrate's, from where a common vacuum level puts them."}, "search": ["the learned potential PET-MAD, with D3's dispersion, relaxed 32 placings of 2 pairs of endings, and has a work of separation of 1.01 J/m² for this one", "CaF₂ ends, before relaxing and in one cell of its face, in CaF₂, CaF₂ at 1.9 Å", "Ga₂AsP ends, before relaxing and in one cell of its face, in GaP, GaAs at 2.0 Å", "Ga₂AsP's indices are on its ordered cell's axes, and its (100) is the (110) face of its parent zincblende"], "other_endings": ["in the same DFT with Ga₂AsP ending in GaAs, GaP at 2.0 Å, which ranks 0.22 J/m² behind: valence offset +6.26 eV, conduction offset −1.47 eV, dipole +2.82 eV and work of separation 0.61 J/m², with a bare ionisation energy of 5.34 eV for Ga₂AsP and Ga–F nearest across (its joined cell's furthest atom, of F, moved 0.96 Å)"], "bonding": "shortest distance across 2.04 Å (Ga–F, the film's atom first); contacts within 1.17 times their covalent radii and 0.7 Å of both atoms' shortest: Ga–F 4.8 per nm² at 2.04 Å, P–Ca 4.8 per nm² at 2.90 Å", "structure": {"cell_A": [[3.837, 0.0, 0.0], [0.0, 5.427, 0.0], [0.0, 0.0, 56.0]], "symbols": "Ca F F Ca F F Ca F F Ca F F Ca F F Ca F F Ca F F Ca F F Ca F F Ca F F Ga As Ga P Ga As Ga P Ga As Ga P Ga As Ga P Ga As Ga P Ga As Ga P", "substrate_atoms": 30, "positions_from_the_learned_potential_A": [[1.92, 2.71, 7.28], [0.0, 4.0, 7.11], [0.0, 1.43, 7.1], [0.0, 5.43, 8.96], [1.92, 1.35, 9.06], [1.92, 4.08, 9.06], [1.92, 2.71, 10.98], [0.0, 4.07, 10.94], [0.0, 1.35, 10.94], [0.0, 0.0, 12.87], [1.92, 1.36, 12.87], [1.92, 4.07, 12.87], [1.92, 2.71, 14.79], [0.0, 4.07, 14.79], [0.0, 1.36, 14.79], [0.0, 0.0, 16.71], [1.92, 1.36, 16.71], [1.92, 4.07, 16.71], [1.92, 2.71, 18.63], [0.0, 4.07, 18.63], [0.0, 1.36, 18.63], [0.0, 0.01, 20.51], [1.92, 1.35, 20.54], [1.92, 4.08, 20.64], [1.92, 2.66, 22.44], [3.84, 4.04, 22.75], [0.0, 1.35, 22.4], [0.0, 0.16, 24.45], [1.92, 1.29, 24.19], [1.92, 4.27, 25.21], [0.0, 0.41, 48.15], [1.92, 4.65, 48.9], [1.93, 3.46, 46.74], [0.0, 2.12, 46.57], [0.01, 0.82, 44.6], [1.92, 4.8, 44.67], [1.93, 3.46, 42.66], [0.01, 2.12, 42.65], [0.01, 0.84, 40.67], [1.92, 4.84, 40.67], [1.93, 3.46, 38.69], [0.01, 2.12, 38.69], [0.01, 0.84, 36.71], [1.92, 4.84, 36.71], [1.93, 3.46, 34.72], [0.01, 2.12, 34.72], [0.01, 0.84, 32.74], [1.92, 4.84, 32.74], [1.92, 3.46, 30.74], [0.0, 2.12, 30.78], [0.0, 0.85, 28.79], [1.92, 4.84, 28.76], [1.92, 3.25, 26.91], [0.0, 1.98, 26.77]], "relaxed_positions_A": [[1.92, 2.71, 7.28], [0.0, 4.0, 7.11], [0.0, 1.43, 7.1], [0.0, 5.43, 8.96], [1.92, 1.35, 9.06], [1.92, 4.08, 9.06], [1.92, 2.71, 10.98], [0.0, 4.07, 10.94], [0.0, 1.35, 10.94], [0.0, 0.0, 12.87], [1.92, 1.36, 12.87], [1.92, 4.07, 12.87], [1.92, 2.71, 14.79], [0.0, 4.07, 14.79], [0.0, 1.36, 14.79], [0.0, 0.0, 16.71], [1.92, 1.36, 16.71], [1.92, 4.07, 16.71], [1.92, 2.71, 18.63], [0.0, 4.07, 18.63], [0.0, 1.36, 18.63], [0.0, 0.01, 20.55], [1.92, 1.35, 20.51], [1.92, 4.07, 20.58], [1.92, 2.7, 22.46], [3.84, 4.1, 22.61], [0.0, 1.42, 22.35], [0.0, 0.11, 24.41], [1.92, 1.19, 24.07], [1.92, 4.16, 24.99], [-0.0, 0.4, 48.03], [1.91, 4.63, 48.79], [1.92, 3.45, 46.62], [0.0, 2.1, 46.46], [0.0, 0.8, 44.49], [1.92, 4.79, 44.56], [1.92, 3.45, 42.54], [0.0, 2.11, 42.54], [0.0, 0.82, 40.56], [1.92, 4.82, 40.56], [1.92, 3.45, 38.57], [0.0, 2.11, 38.57], [0.0, 0.82, 36.59], [1.92, 4.82, 36.59], [1.92, 3.45, 34.61], [0.0, 2.11, 34.61], [0.0, 0.82, 32.62], [1.92, 4.82, 32.63], [1.92, 3.45, 30.63], [0.0, 2.11, 30.66], [0.0, 0.84, 28.68], [1.92, 4.82, 28.62], [1.92, 3.23, 26.8], [0.0, 1.97, 26.63]], "largest_force_eV_per_A": 0.057}, "run_times": ["structure search with the learned potential PET-MAD and D3 (54 atoms): 158 s on 16 vCPUs (AMD EPYC).", "r²SCAN+rVV10 potentials and edges of a bulk crystal in our DFT code, 2 runs (3 to 4 atoms): 7 to 9 s each on 16 vCPUs (Intel Xeon).", "HSE06 band edges of a bulk crystal in our DFT code, 2 runs (3 to 4 atoms): 5 to 6 s each on 16 vCPUs (AMD EPYC, Intel Xeon).", "r²SCAN+rVV10 relaxation of a slab in our DFT code, 5 runs (24 to 54 atoms): 35 to 269 s each on 16 vCPUs (Intel Xeon).", "r²SCAN+rVV10 single point of a slab in our DFT code, 5 runs (24 to 54 atoms): 17 to 57 s each on 16 vCPUs (AMD EPYC, Intel Xeon)."]}